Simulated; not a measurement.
{"property": "how strain changes a point defect's energies", "host": "wurtzite AlN", "formula": "AlN", "defect": "Y on a site of Al paired with Zn on a site of Al", "symbol": "Y_Al–Zn_Al", "method": "Plane-wave PAW DFT, in a supercell of 300 sites with one k-point at Γ, Gaussian smearing of 0.01 eV and no symmetry, at 0 K and without vibrations, dispersion or spin–orbit coupling. Each charge starts from its own lowest site, structure and spin, which a search of many sites, rebonded shapes and random moves had found in r²SCAN and HSE06, without strain and with an older build. HSE06 relaxed the atoms to 0.005 eV/Å without strain, and to 0.01 at each strain of the series. DD-r²SCAN and r²SCAN each moved the atoms again, without strain. Each method has its own lattice and elastic constants, and its cutoff's middle is 510 eV in HSE06, 570 eV in DD-r²SCAN and 570 eV in r²SCAN. DD-r²SCAN is a dielectric-dependent global hybrid on r²SCAN, whose 23.6% of exact exchange is the inverse of r²SCAN's optical permittivity. G₀W₀ gives only the slope of the host's gap, on r²SCAN's orbitals and lattice and among 6×6×2 k-points, and warned that its gap or screening isn't converged. Each relaxed cell was searched for lower electronic states, with an open shell's net spin held. A strained one starts from the unstrained structure and magnetic order, so another form may come lower under strain. Dipoles come from the stress less the perfect supercell's, averaged over the defect's own symmetry. Charged formation energies have Kumagai and Oba's correction, with r²SCAN's static permittivity and its slope in the strain. Their dipoles take the band edge's own slope, in place of the program's estimated offset.", "known_error": "Against measurements, and as a share of their mean size, HSE06 missed the volumes of 12 dopants in Si, Ge, GaAs and diamond by 20% on average, the pressure shifts of 16 levels in Si, Ge, GaAs and InP by 19%, and the traceless dipoles of 6 defects in Si and diamond by 26%, with every clear sign right. Most of those levels' shifts are largely the band's own. No other host was checked, and so no oxide or nitride.", "definitions": "Strain and stress are positive in tension. The conventional cell's a lies along x and its b in the plane of x and y, and tensors are listed as xx, yy, zz, yz, xz and xy. The elastic dipole is minus the formation energy's slope in the strain, with the atoms' chemical potentials fixed. The relaxation volume is that energy's slope in the pressure, where 1 Å³ is 6.24 meV/GPa. It's the crystal's change of volume at a fixed number of sites. An atom's listed neighbours are only its nearest, and may leave out bonds that are over about a tenth longer. A charged defect's values depend on where its electrons go, and have the Fermi level tied to the valence band's top unless they name the conduction band. Where a strain splits either edge, dipoles and slopes take its mean, while the series takes the highest valence state and the lowest conduction one. Under biaxial strain the crystal is a film on the named plane with a free face, and under uniaxial stress a bar along the named direction with free sides, both by linear elasticity. Slopes are for the printed orientation under each equivalent plane or direction. The series takes at each sign the one that lowers the energy most, as if the defect could turn. Each charge is oriented and turned by itself, so the difference of two charges' printed slopes needn't be a level's. The values hold only for the printed form and its copies under the host's symmetry. Any form on an unlike site or along an unlike bond (basal instead of along c, or the reverse) wasn't strained, though it can lie close in energy and have slopes of the other sign.", "notes": [], "host_crystal": {"space_group": "P6_3mc", "a_b_c_Å": {"HSE06": [3.105, 3.105, 4.968], "DD-r²SCAN": [3.094, 3.094, 4.951], "r²SCAN": [3.107, 3.107, 4.979]}, "volume_per_atom_Å3": {"HSE06": 10.37, "DD-r²SCAN": 10.26, "r²SCAN": 10.41}, "bulk_modulus_GPa": {"HSE06": 212, "DD-r²SCAN": 220, "r²SCAN": 210}, "elastic_constants_in_HSE06_GPa": {"C11": 406, "C12": 140, "C13": 110, "C33": 381, "C44": 123, "C66": 133}, "band_gap_eV": {"HSE06": 5.62, "DD-r²SCAN": 6.79, "r²SCAN": 4.91}, "gap_under_pressure_meV_per_GPa": {"HSE06": 43.7, "DD-r²SCAN": 43.8, "r²SCAN": 42.1, "G₀W₀": 47.5}, "dipole_to_add_per_unit_charge_for_the_conduction_band_in_HSE06_eV": [12.2, 12.2, 4.4, 0.0, 0.0, 0.0]}, "states": [{"charge": 1, "net_spin_μB": 2, "structure_in_HSE06": {"point_group_within_0.04_Å": "1", "in_words": "One Zn has 3 N at 1.93 to 1.96 Å and 1 N at 2.17 Å, and lies 0.17 Å from a site of Al, which in the perfect crystal has 4 neighbours at a mean 1.89 Å. One Y has 4 N at 2.13 to 2.20 Å, 1 N at 2.84 Å and 2 Al at 3.06 to 3.09 Å, and lies 0.16 Å from a site of Al, which in the perfect crystal has 4 neighbours at a mean 1.89 Å. The host's other largest moves are N by 0.43 Å. The largest moments, in μB, are 0.56 on N, 0.50 on N, 0.18 on N and 0.12 on Zn.", "nearest_atoms_Å": ["Y -0.75 1.38 -0.02", "Zn 0.75 -1.38 0.02", "N -0.93 -2.17 -0.49", "N 2.42 -2.19 -0.52", "N 1.12 0.44 -0.63", "N -2.59 0.44 -0.56", "N -0.81 3.46 -0.55", "N 0.74 -1.23 2.19", "N -0.81 1.46 2.18", "N -0.80 1.45 -2.86", "Al -2.44 0.52 -2.43", "Al -0.81 3.32 -2.42"]}, "Bader_charges_and_volumes_in_HSE06": "Zn +1.11 e and 10.1 Å³; Y +2.01 e and 12.6 Å³; the perfect host's Al +2.48 e and 3.7 Å³; the perfect host's N -2.48 e and 17.0 Å³", "elastic_dipole_eV": {"HSE06": [23.1, 18.8, 22.1, 0.6, -1.1, 1.9], "DD-r²SCAN": [24.1, 20.1, 23.3, 0.9, -1.0, 1.6], "r²SCAN": [22.3, 17.9, 20.4, 0.1, -1.5, 2.1]}, "relaxation_volume_Å3": {"HSE06": 16.2, "DD-r²SCAN": 16.4, "r²SCAN": 15.5}, "relaxation_volume_with_the_Fermi_level_at_the_conduction_band_Å3": {"HSE06": 23.1, "DD-r²SCAN": 23.4, "r²SCAN": 22.2}, "slopes_of_the_formation_energy": {"meV_per_%_of_biaxial_strain": {"(0 0 1)": {"HSE06": -291, "DD-r²SCAN": -311, "r²SCAN": -290}}, "meV_per_%_of_strain_under_uniaxial_stress": {"[1 0 0]": {"HSE06": -131, "DD-r²SCAN": -137, "r²SCAN": -132}, "[1 1 0]": {"HSE06": -110, "DD-r²SCAN": -115, "r²SCAN": -113}, "[0 1 0]": {"HSE06": -69, "DD-r²SCAN": -80, "r²SCAN": -66}}}}, {"charge": 0, "net_spin_μB": 1, "structure_in_HSE06": {"point_group_within_0.04_Å": "m", "in_words": "One Y has 4 N at 2.14 to 2.22 Å, 1 N at 2.81 Å, 1 Zn at 3.02 Å and 2 Al at 3.04 Å, and lies 0.20 Å from a site of Al, which in the perfect crystal has 4 neighbours at a mean 1.89 Å. One Zn has 4 N at 1.97 to 2.07 Å, and lies 0.15 Å from a site of Al, which in the perfect crystal has 4 neighbours at a mean 1.89 Å. The host's other largest moves are N by 0.41 Å. The largest moments, in μB, are 0.54 on N.", "nearest_atoms_Å": ["Y -0.77 0.45 1.22", "Zn 0.77 -0.45 -1.22", "N 0.73 -2.35 -1.69", "N 2.40 0.55 -1.69", "N -0.94 0.54 -1.58", "N 1.08 -0.62 0.82", "N -2.61 -0.55 0.74", "N -0.83 2.53 0.74", "N -0.82 0.47 3.44", "Al -2.47 -0.45 -1.13", "Al -0.85 2.37 -1.13"]}, "Bader_charges_and_volumes_in_HSE06": "Y +2.01 e and 12.6 Å³; Zn +1.10 e and 9.9 Å³", "elastic_dipole_eV": {"HSE06": [24.7, 24.2, 13.9, -0.6, 1.1, -0.5], "DD-r²SCAN": [25.6, 25.0, 14.9, -0.6, 1.0, -0.5], "r²SCAN": [23.8, 23.5, 13.9, -0.7, 1.3, -0.2]}, "relaxation_volume_Å3": {"HSE06": 15.5, "DD-r²SCAN": 15.5, "r²SCAN": 15.3}, "slopes_of_the_formation_energy": {"meV_per_%_of_biaxial_strain": {"(0 0 1)": {"HSE06": -409, "DD-r²SCAN": -421, "r²SCAN": -397}}, "meV_per_%_of_strain_under_uniaxial_stress": {"[1 0 0], [0 1 0]": {"HSE06": -149, "DD-r²SCAN": -154, "r²SCAN": -143}, "[1 1 0]": {"HSE06": -138, "DD-r²SCAN": -142, "r²SCAN": -139}}}}, {"charge": -1, "net_spin_μB": 0, "structure_in_HSE06": {"point_group_within_0.1_Å": "m", "in_words": "One Zn has 4 N at 2.01 to 2.02 Å, and lies on a site of Al, which in the perfect crystal has 4 neighbours at a mean 1.89 Å. One Y has 4 N at 2.15 to 2.17 Å and 1 Al at 3.11 Å, and lies on a site of Al, which in the perfect crystal has 4 neighbours at a mean 1.89 Å. The host's other largest moves are N by 0.33 Å.", "nearest_atoms_Å": ["Y 0.77 0.45 -1.28", "Zn -0.77 -0.45 1.28", "N 0.93 0.54 0.86", "N -2.40 0.53 0.58", "N -0.75 -0.43 3.30", "N -0.74 -2.34 0.58", "N 2.58 -0.56 -1.93", "N -1.01 -0.58 -1.96", "N 0.81 2.52 -1.93", "Al -0.81 -0.47 -3.80"]}, "Bader_charges_and_volumes_in_HSE06": "Zn +1.09 e and 10.1 Å³; Y +1.99 e and 12.6 Å³", "elastic_dipole_eV": {"HSE06": [27.8, 27.5, 12.0, 1.0, 1.7, 0.3], "DD-r²SCAN": [28.9, 28.5, 12.5, 1.1, 1.9, 0.3], "r²SCAN": [27.3, 26.9, 11.6, 1.1, 1.8, 0.3]}, "relaxation_volume_Å3": {"HSE06": 16.5, "DD-r²SCAN": 16.4, "r²SCAN": 16.3}, "relaxation_volume_with_the_Fermi_level_at_the_conduction_band_Å3": {"HSE06": 9.5, "DD-r²SCAN": 9.4, "r²SCAN": 9.5}, "slopes_of_the_formation_energy": {"meV_per_%_of_biaxial_strain": {"(0 0 1)": {"HSE06": -484, "DD-r²SCAN": -503, "r²SCAN": -478}}, "meV_per_%_of_strain_under_uniaxial_stress": {"[1 0 0], [1 1 0]": {"HSE06": -174, "DD-r²SCAN": -181, "r²SCAN": -172}, "[0 1 0]": {"HSE06": -168, "DD-r²SCAN": -175, "r²SCAN": -166}}}}], "levels": [{"transition": "(+1/0)", "notes": ["These charges' lowest forms are different centres, on unlike sites, along unlike axes or with their parts exchanged. So this level and its shifts hold only if the defect can move from one to the other.", "In r²SCAN it lies outside the gap."], "above_the_valence_band_eV": {"HSE06": 0.19, "DD-r²SCAN": 0.65, "r²SCAN": -0.07}, "growth_of_its_distance_from_the_valence_band_meV_per_GPa": {"HSE06": -4, "DD-r²SCAN": -6, "r²SCAN": -1}, "growth_of_its_distance_from_the_conduction_band_meV_per_GPa": {"HSE06": 48, "DD-r²SCAN": 49, "r²SCAN": 43}}, {"transition": "(0/-1)", "notes": ["These charges' lowest forms are different centres, on unlike sites, along unlike axes or with their parts exchanged. So this level and its shifts hold only if the defect can move from one to the other."], "above_the_valence_band_eV": {"HSE06": 1.06, "DD-r²SCAN": 1.58, "r²SCAN": 0.73}, "growth_of_its_distance_from_the_valence_band_meV_per_GPa": {"HSE06": 6, "DD-r²SCAN": 6, "r²SCAN": 6}, "growth_of_its_distance_from_the_conduction_band_meV_per_GPa": {"HSE06": 38, "DD-r²SCAN": 38, "r²SCAN": 36}}], "agreement_of_the_methods": "Each of the defect's volumes and slopes has 3 methods. Of the 19 that aren't close to zero, they agree on every sign, and their range is a median 5% of the largest size. They differ on the order of the charges' volumes.", "series_in_HSE06": {"hydrostatic_pressure": {"volume_change_%": [-1.5, 0.0, 1.5], "pressure_GPa": [3.27, 0.0, -3.08], "band_gap_eV": [5.761, 5.623, 5.485], "charge_+1": {"change_in_formation_energy_meV": [322, 0, -318], "the_same_at_the_conduction_band_meV": [461, 0, -455], "mean_distance_from_Zn_to_its_3_nearest_N_Å": [1.934, 1.941, 1.948], "mean_distance_from_Y_to_its_4_nearest_N_Å": [2.157, 2.166, 2.174]}, "charge_0": {"change_in_formation_energy_meV": [310, 0, -304], "mean_distance_from_Y_to_its_4_nearest_N_Å": [2.162, 2.17, 2.179], "mean_distance_from_Zn_to_its_4_nearest_N_Å": [1.991, 2.003, 2.015]}, "charge_-1": {"change_in_formation_energy_meV": [328, 0, -323], "mean_distance_from_Zn_to_its_4_nearest_N_Å": [2.005, 2.016, 2.028], "mean_distance_from_Y_to_its_4_nearest_N_Å": [2.155, 2.163, 2.171]}, "(+1/0)_between_different_centres_above_the_valence_band_eV": [0.18, 0.192, 0.206], "(0/-1)_between_different_centres_above_the_valence_band_eV": [1.075, 1.057, 1.038]}, "biaxial_strain_on_(0 0 1)": {"strain_%": [-2.0, -1.0, 0.0, 1.0, 2.0], "stress_GPa": [-10.51, -5.05, 0.0, 4.65, 8.92], "volume_change_per_unit_strain": 1.42, "band_gap_eV": [6.014, 5.84, 5.623, 5.405, 5.189], "rise_of_the_valence_top_beyond_its_mean_slope_meV": [28, -2, 0, -4, -15], "charge_+1": {"change_in_formation_energy_meV": [585, 283, 0, -298, -606], "the_same_at_the_conduction_band_meV": [976, 500, 0, -515, -1039], "mean_distance_from_Zn_to_its_3_nearest_N_Å": [1.923, 1.931, 1.941, 1.953, 1.965], "mean_distance_from_Y_to_its_4_nearest_N_Å": [2.147, 2.156, 2.166, 2.176, 2.187]}, "charge_0": {"change_in_formation_energy_meV": [781, 400, 0, -416, -840], "mean_distance_from_Y_to_its_4_nearest_N_Å": [2.146, 2.158, 2.17, 2.184, 2.197], "mean_distance_from_Zn_to_its_4_nearest_N_Å": [1.975, 1.988, 2.003, 2.019, 2.035]}, "charge_-1": {"change_in_formation_energy_meV": [920, 482, 0, -484, -963], "mean_distance_from_Zn_to_its_4_nearest_N_Å": [1.99, 2.003, 2.016, 2.03, 2.044], "mean_distance_from_Y_to_its_4_nearest_N_Å": [2.145, 2.153, 2.163, 2.173, 2.184]}, "(+1/0)_between_different_centres_above_the_valence_band_eV": [0.388, 0.309, 0.192, 0.074, -0.042], "notes": ["At +2%, (+1/0) lies in the valence band, so the charge +1 isn't stable in the gap there, though the supercell holds it."], "(0/-1)_between_different_centres_above_the_valence_band_eV": [1.197, 1.139, 1.057, 0.989, 0.934]}, "uniaxial_stress_along_[1 0 0]_unless_another_is_named": {"strain_%": [-1.0, 0.0, 1.0], "stress_GPa": [-3.53, 0.0, 3.35], "volume_change_per_unit_strain": 0.51, "band_gap_eV": [5.698, 5.623, 5.544], "charge_+1": {"direction": ["[0 1 0]", null, "[1 0 0]"], "change_in_formation_energy_meV": [60, 0, -138], "the_same_at_the_conduction_band_meV": [136, 0, -217], "mean_distance_from_Zn_to_its_3_nearest_N_Å": [1.938, 1.941, 1.946], "mean_distance_from_Y_to_its_4_nearest_N_Å": [2.163, 2.166, 2.17]}, "charge_0": {"direction": ["[1 1 0]", null, "[1 0 0]"], "change_in_formation_energy_meV": [133, 0, -154], "mean_distance_from_Y_to_its_4_nearest_N_Å": [2.166, 2.17, 2.175], "mean_distance_from_Zn_to_its_4_nearest_N_Å": [1.997, 2.003, 2.008]}, "charge_-1": {"direction": ["[0 1 0]", null, "[1 0 0]"], "change_in_formation_energy_meV": [163, 0, -178], "mean_distance_from_Zn_to_its_4_nearest_N_Å": [2.011, 2.016, 2.021], "mean_distance_from_Y_to_its_4_nearest_N_Å": [2.16, 2.163, 2.167]}, "(+1/0)_between_different_centres_above_the_valence_band_eV": [0.265, 0.192, 0.177], "(0/-1)_between_different_centres_above_the_valence_band_eV": [1.087, 1.057, 1.033]}}, "run_times": ["HSE06 relaxation and search for lower states of the perfect supercell, in the DFT code (300 atoms): 30 s on one H100.", "HSE06 relaxation and search for lower states, in the DFT code, 3 runs (300 atoms): 34 to 44 s each on one H100.", "HSE06 relaxations and searches for lower states under strain of the perfect supercell, in the DFT code, 5 runs (300 atoms): 50 to 97 s each on one H200.", "HSE06 relaxations and searches for lower states under strain, in the DFT code, 3 runs (300 atoms): 211 to 258 s each on one H100.", "DD-r²SCAN relaxation and search for lower states of the perfect supercell, in the DFT code (300 atoms): 43 s on one H200.", "DD-r²SCAN relaxation and search for lower states, in the DFT code, 3 runs (300 atoms): 47 to 65 s each on one H100.", "r²SCAN relaxation and search for lower states of the perfect supercell, in the DFT code (300 atoms): 66 s on 16 vCPUs (AMD EPYC).", "r²SCAN relaxation and search for lower states, in the DFT code, 3 runs (300 atoms): 182 to 307 s each on 16 vCPUs (Intel Xeon 6975P-C)."]}